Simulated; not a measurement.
{"formula": "BeSe2O5", "space_group": "P-1", "property": "effective masses", "method": {"name": "r²SCAN+rVV10 without spin–orbit coupling or phonons, as the bare bands' conductivity masses, averaged over each edge's carriers at 300 K", "program": "The DFT code and BoltzTraP2 26.3.1", "known_error": "We have no test on bands as narrow as its holes', whose masses depend strongly on the functional, and whose real carriers often hop as small polarons, while in our tests the electrons' masses of 12 semiconductors were 8% off HSE06's."}, "notes": ["A carrier's mass is the harmonic mean over directions.", "The distance to the next band is the least at one k-point, among the states within 0.1 eV of the edge.", "Values are capped at 50 mₑ. A heavier mass is only rough, and the interpolation's noise can make it far too light.", "Coordinates of k are in the reciprocal axes of the conventional cell.", "The remaining notes are on the crystal's structure and ground state.", "The gap in r²SCAN+rVV10 is typically 20 to 30% too narrow, by our tests."], "caution": "The crystal's structure or ground state is in some doubt; see the notes after the results.", "structure": {"cell": {"a": 5.378, "b": 6.822, "c": 7.431, "alpha": 110.81, "beta": 104.21, "gamma": 110.23}, "sites": [["Be", "2i", 0.1353, 0.3597, 0.1523], ["Se", "2i", 0.1105, 0.3286, 0.7353], ["Se", "2i", 0.3979, 0.0611, 0.2266], ["O", "2i", 0.1246, 0.573, 0.3356], ["O", "2i", 0.1447, 0.9767, 0.3447], ["O", "2i", 0.1825, 0.876, 0.9665], ["O", "2i", 0.2316, 0.4573, 0.9983], ["O", "2i", 0.3997, 0.317, 0.2651]], "relaxed_in": "r²SCAN+rVV10", "starting_structure": "a guess, made by putting other elements into another crystal's structure, and relaxing or resizing it with learned potentials"}, "values": {"electron_mass_mₑ": 1.2, "electron_masses_by_direction_mₑ": {"at 19° from [11−1]": 0.54, "at 17° from [011]": 2.1, "at 16° from [101]": 6.0}, "electron_density_of_states_mass_mₑ": 2.8, "effective_density_of_conduction_states_at_300_K_per_cm3": 1.1e+20, "conduction_bottom_at": "near k = (0.35, 0.15, −0.21)", "distance_to_the_next_conduction_band_eV": 0.39, "hole_mass_mₑ": 3.3, "hole_masses_by_direction_mₑ": {"at 3° from [110]": 1.2, "at 8° from [1−1−1]": 14, "at 17° from [101]": "over 50"}, "hole_density_of_states_mass_mₑ": 7.7, "effective_density_of_valence_states_at_300_K_per_cm3": 5.4e+20, "valence_top_at": "near k = (0.33, 0.14, −0.75)", "distance_to_the_next_valence_band_eV": 0.34}, "ground_state": {"method": "r²SCAN+rVV10", "program": "dft", "energy_above_hull_meV_per_atom": 0, "magnetic_order": "none"}, "notes_on_the_results": {"notes": ["Holes, whose edge lies at a point near k = (0.33, 0.14, −0.75): 1.23 mₑ at 3° from [110], 14.0 at 8° from [1−1−1] and 50 at 17° from [101], with a harmonic mean of 3.31. Their density-of-states mass, with all bands and valleys, is 7.71 mₑ. At the edge's own wavevector, the next band lies 0.59 eV lower. Among the states within 0.1 eV of the edge, that vertical distance falls to about 0.34 eV.", "The remaining notes are on the crystal's structure and ground state.", "The crystal's relaxation moved far from the starting structure."]}, "run_times": {"this_property": ["r²SCAN+rVV10 single point with band energies, 5 runs (16 atoms, 48 k-points): from 6 s (bands at 122 k-points) to 18 s (bands at 320 k-points) on 16 vCPUs, summing to 51 s.", "r²SCAN+rVV10 single point with band energies (16 atoms, 48 k-points, bands at 2 k-points): 6 s on 4 vCPUs (AMD EPYC).", "BoltzTraP2, band interpolation and Boltzmann transport (16 atoms, 4 bands, 626 irreducible k-points): 10 s on 4 vCPUs (AMD EPYC).", "Together these used 15 vCPU-minutes."]}}